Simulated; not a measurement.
{"material": "Fm-3m PrH₂(111) on R32 Ga₇Te₁₀(01-12)", "family": "metals on semiconductors and insulators", "design": {"substrate": "Ga7Te10", "film": "PrH2", "fit": 1}, "method": "One abrupt interface between two stoichiometric slabs in vacuum, at 0 K, with the film strained to the substrate. Indices are on the axes of each space group's standard setting. Each crystal was relaxed beforehand in r²SCAN+rVV10 in VASP. The learned potential PET-MAD ranked its faces and endings, and with D3 chose the arrangement, and but for magnetic metals and some other magnets set the film's thinning and inner displacements and each slab's far face, which DFT holds as they are. r²SCAN+rVV10 in our DFT code (PAW, 480 eV, dipole correction) relaxed up to 6 Å on each side of the interface, and the same atoms of each slab alone, for up to three pairs of endings. The values are those of the pair with the highest work of separation less the cost of its two cuts, which is the potential's less what the bare slabs gain in DFT. Band edges are those of the unstrained bulk crystals in HSE06, plus any spin–orbit shift from r²SCAN in VASP, lined up by the atoms' potentials in each slab's middle, and followed to the interface along any field there.", "check_against_measurements": {"summary": "The barriers were compared with published measurements on 249 pairs, whatever face was measured and with a pair's two barriers related by its measured gap, and were 0.45 eV off for electrons and 0.53 for holes (root mean square), with the largest misses on wide gaps. Their differences between two substrates under one metal beat predicting none, though for electrons only narrowly without the gaps of over 5 eV, but those between two metals on one substrate didn't: they were 0.44 eV off against 0.38, though 70% of those measured at 0.2 eV or more had the right sign. The works were compared with those of 62 pairs, mostly from liquid drops on ceramics or glass and then raised by 28% (the median by which the solid metals' calculated surface energies exceed their liquids' measured surface tensions), and were 0.76 J/m² too high on average, most of all on nitrides, SiC and diamond, and their differences were worse than predicting none (1.04 against 0.54 J/m²). The dipole is unchecked. Where two metals' barriers were calculated to differ by 0.65 eV or more, the measured difference was typically a third of that, so a ranking of metals is the calculation's, and may not hold in real contacts. The 25 electron barriers that were calculated at 0.6 eV or less, with 1.5 eV or more for holes, were 0.5 eV too low on average. About a fifth of the library was added after this comparison: most of its magnets, ordered alloys and semimetals, every crystal of over 24 atoms, and those with Pr, Nd or a noble gas. Eleven electron barriers with those metals, seven of them Cr's, were then 0.77 eV off, or 0.43 without Cr on BN, which was 2.2 eV too low. Three more were stopped unfinished.", "properties": {"electron barrier": {"bar": "missed, with an error in a change of substrate of 0.63 eV, against a bar of 0.40 and 1.31 for predicting no change", "least_change_taken_as_resolved": "0.65 eV"}, "hole barrier": {"bar": "missed, with an error in a change of substrate of 0.80 eV, against a bar of 0.40 and 1.71 for predicting no change", "least_change_taken_as_resolved": "0.8 eV"}}, "failed": {"a barrier's change between two metals on one substrate": "an error of 0.44 eV, against a bar of 0.40 and 0.38 for predicting no change", "work of separation": "an error in a change of 1.04 J/m², against a bar of 0.45 and 0.54 for predicting no change"}}, "known_limit": "Against measurements of liquid metals on crystals with a gap, this method's works of separation did worse than predicting no change. They are those of ideal, clean faces, and can be many times the measured ones, above all on diamond, SiC and nitrides.", "warnings": ["The 4f electrons of Pr are held in the core, as for a trivalent atom, by pslibrary's PAW files with an added f projector that was set by agreement with VASP.", "Only those faces of Ga₇Te₁₀ that have small cells were tried, so it may have one of lower energy.", "Nothing tests how far the two crystals would react in time, or whether this interface could be grown. Other faces, endings or oxygen contents can give very different values."], "caution": "Some of these results are doubtful; see the notes after them.", "substrate": {"formula": "Ga7Te10", "space_group": "R32", "lattice_lengths_A": [14.383, 14.383, 17.891], "face": "(01-12)", "cells_in_the_ending": 1, "outer_planes_before_relaxing": "Te, Ga₂Te at 0.7 Å, GaTe at 1.1 Å, Te₂ at 1.6 Å (the cut goes through a plane of Te₂, and leaves it partly filled, with Te)", "on_the_relaxed_bare_face": "each element's outermost atom lies at a depth of 0.0 Å for Te and 1.3 Å for Ga", "hse06_gap_eV": 1.49, "r2scan_rvv10_gap_without_spin_orbit_coupling_eV": 1.15, "spin_orbit_coupling_included": true, "bare_ionisation_energy_eV": 5.57, "bare_electron_affinity_eV": 4.08}, "film": {"formula": "PrH2", "space_group": "Fm-3m", "lattice_lengths_A": [5.542, 5.542, 5.542], "face": "(111)", "cells_in_the_ending": 1, "outer_planes_before_relaxing": "H, Pr at 0.8 Å, H at 1.6 Å", "on_the_relaxed_bare_face": "each element's outermost atom lies at a depth of 0.0 Å for H and 0.9 Å for Pr", "note": "The lattice lengths are the unstrained crystal's, and the bare levels the strained film's.", "bare_work_function_eV": 2.88}, "fit": "11 cells of PrH₂(111) on 1 of Ga₇Te₁₀(01-12), with [2-31] along [01-1-1], in 147.0 Å² and 268 atoms; the film is strained by +3.4% and −2.8% in the plane and −0.1% along its normal", "values": {"electron_barrier_eV": 0.53, "hole_barrier_eV": 0.96, "work_of_separation_J_per_m2": 1.28, "shortest_distance_across_A": 2.96, "interface_dipole_eV": -1.73}, "standard_errors": {"electron_barrier_eV": 0.09, "hole_barrier_eV": 0.09, "interface_dipole_eV": 0.09}, "definitions": {"electron_barrier_eV": "The substrate's conduction edge less the Fermi level.", "hole_barrier_eV": "The Fermi level less the substrate's valence edge.", "work_of_separation_J_per_m2": "The energy to part the interface into two relaxed slabs, with the film still strained.", "shortest_distance_across_A": "The shortest distance between an atom of the substrate and one of the film.", "interface_dipole_eV": "How far joining raises the film's levels against the substrate's, from where a common vacuum level puts them.", "standard_errors": "Rough allowances for tied endings, a field in a slab, charge in r²SCAN's bands or a semimetal's gap on the k-mesh. They aren't statistical, and leave out the method's own error."}, "search": ["the learned potential PET-MAD, with D3's dispersion, relaxed 32 placings, and has a work of separation of 1.52 J/m² for this one", "Ga₇Te₁₀ ends, before relaxing and in one cell of its face, in Te, Ga₂Te at 0.7 Å, GaTe at 1.1 Å, Te₂ at 1.6 Å (the cut goes through a plane of Te₂, and leaves it partly filled, with Te)", "PrH₂ ends, before relaxing and in one cell of its face, in H, Pr at 0.8 Å, H at 1.6 Å", "the potential has no spin, and was given La in place of Pr"], "other_endings": [], "bonding": "shortest distance across 2.96 Å (Pr–Ga, the film's atom first); contacts within 1.17 times their covalent radii and 0.7 Å of both atoms' shortest: Pr–Ga 7.5 per nm² at 2.96–3.73 Å, Pr–Te 8.8 per nm² at 3.10–3.71 Å", "structure": {"cell_A": [[10.224, 0.0, 0.0], [0.0, 14.383, 0.0], [0.0, 0.0, 56.0]], "symbols": "Te Ga Ga Te Ga Te Te Te Te Ga Te Te Te Ga Te Ga Ga Ga Ga Te Ga Te Te Te Ga Te Te Te Te Ga Te Ga Ga Te Te Ga Ga Te Ga Te Te Te Te Ga Te Te Te Ga Te Ga Ga Ga Ga Te Ga Te Te Te Ga Te Te Te Te Ga Te Ga Ga Te Te Ga Ga Te Ga Te Te Te Te Ga Te Te Te Ga Te Ga Ga Ga Ga Te Ga Te Te Te Ga Te Te Te Te Ga Te Ga Ga Te Te Ga Ga Te Ga Te Te Te Te Ga Te Te Te Ga Te Ga Ga Ga Ga Te Ga Te Te Te Ga Te Te Te Te Ga Te Ga Ga Te H Pr H H Pr H H Pr H H Pr H H Pr H H Pr H H Pr H H Pr H H Pr H H Pr H H Pr H H Pr H H Pr H H Pr H H Pr H H Pr H H Pr H H Pr H H Pr H H Pr H H Pr H H Pr H H Pr H H Pr H H Pr H H Pr H H Pr H H Pr H H Pr H H Pr H H Pr H H Pr H H Pr H H Pr H H Pr H H Pr H H Pr H H Pr H H Pr H H Pr H H Pr H H Pr H H Pr H H Pr H", "substrate_atoms": 136, "positions_from_the_learned_potential_A": [[0.3, 5.99, 7.44], [9.06, 10.29, 8.55], [4.65, 3.67, 8.33], [7.86, 12.61, 8.27], [9.47, 0.11, 9.12], [7.32, 8.45, 8.66], [8.71, 2.45, 8.68], [4.73, 0.68, 9.04], [1.29, 10.12, 8.93], [1.19, 7.51, 9.19], [3.77, 7.21, 9.78], [2.02, 3.57, 9.91], [4.52, 11.44, 10.41], [6.68, 1.88, 10.25], [1.13, 13.74, 10.71], [6.94, 12.2, 10.81], [2.99, 1.35, 10.9], [8.12, 8.37, 11.12], [3.73, 4.99, 11.25], [10.02, 6.6, 11.38], [4.26, 9.13, 11.54], [6.25, 4.32, 11.08], [8.83, 10.8, 12.06], [7.22, 0.08, 12.19], [9.83, 0.29, 12.73], [9.84, 2.92, 12.78], [6.19, 7.91, 12.89], [2.18, 9.57, 13.17], [3.7, 1.23, 13.4], [1.04, 7.19, 13.64], [3.05, 5.44, 13.8], [7.16, 10.14, 14.02], [1.98, 3.02, 14.03], [0.32, 13.11, 14.64], [5.43, 11.93, 14.64], [8.88, 3.02, 15.25], [3.7, 10.14, 15.26], [7.81, 5.44, 15.49], [9.82, 7.19, 15.65], [7.16, 1.23, 15.88], [8.68, 9.57, 16.11], [4.67, 7.91, 16.39], [1.01, 2.89, 16.51], [1.06, 0.24, 16.59], [3.67, 0.0, 17.09], [2.02, 10.77, 17.24], [4.48, 4.23, 17.63], [6.59, 9.16, 17.73], [0.92, 6.57, 17.89], [6.93, 4.98, 17.97], [2.8, 8.41, 18.23], [7.96, 1.22, 18.32], [3.83, 12.18, 18.58], [9.83, 13.76, 18.66], [4.17, 1.97, 18.83], [6.27, 11.42, 18.92], [8.73, 3.58, 19.31], [7.08, 7.19, 19.46], [9.69, 7.43, 19.96], [9.75, 10.08, 20.04], [6.09, 0.72, 20.16], [2.08, 2.37, 20.44], [3.6, 8.42, 20.67], [0.93, 0.0, 20.9], [2.95, 12.63, 21.06], [7.05, 2.95, 21.29], [1.88, 10.21, 21.3], [0.21, 5.92, 21.91], [5.32, 4.74, 21.91], [8.77, 10.21, 22.52], [3.6, 2.95, 22.53], [7.7, 12.63, 22.75], [9.72, 0.0, 22.91], [7.05, 8.42, 23.15], [8.57, 2.37, 23.38], [4.56, 0.72, 23.66], [0.9, 10.08, 23.78], [0.96, 7.43, 23.86], [3.57, 7.19, 24.35], [1.92, 3.58, 24.51], [4.37, 11.42, 24.9], [6.48, 1.97, 24.99], [0.82, 13.76, 25.15], [6.82, 12.18, 25.24], [2.69, 1.22, 25.5], [7.85, 8.41, 25.58], [3.72, 4.98, 25.85], [9.72, 6.57, 25.93], [4.06, 9.16, 26.09], [6.17, 4.23, 26.18], [8.62, 10.77, 26.58], [6.98, 0.0, 26.73], [9.59, 0.24, 27.22], [9.64, 2.89, 27.3], [5.98, 7.91, 27.42], [1.97, 9.57, 27.7], [3.49, 1.23, 27.93], [0.83, 7.19, 28.17], [2.84, 5.44, 28.33], [6.94, 10.14, 28.55], [1.77, 3.02, 28.56], [0.11, 13.11, 29.17], [5.22, 11.93, 29.17], [8.66, 3.02, 29.79], [3.49, 10.14, 29.8], [7.59, 5.44, 30.02], [9.61, 7.19, 30.18], [6.95, 1.23, 30.41], [8.47, 9.57, 30.65], [4.47, 7.92, 30.96], [0.82, 2.9, 31.05], [0.89, 0.26, 31.07], [3.51, 0.06, 31.58], [1.8, 10.76, 31.83], [4.22, 4.16, 32.05], [6.43, 9.16, 32.27], [0.56, 6.62, 32.56], [6.64, 4.98, 32.46], [2.5, 8.34, 32.7], [7.85, 1.18, 32.8], [3.76, 12.17, 32.86], [9.63, 13.65, 33.09], [3.9, 1.97, 33.42], [6.1, 11.41, 33.58], [8.61, 3.62, 33.65], [6.79, 7.21, 33.99], [9.36, 7.22, 34.92], [9.12, 10.14, 34.98], [5.99, 0.75, 34.75], [1.88, 2.1, 35.24], [3.07, 8.28, 35.36], [0.35, 14.21, 35.49], [2.79, 12.56, 35.36], [7.2, 2.98, 35.75], [1.33, 10.28, 35.86], [4.96, 4.62, 35.76], [0.89, 10.19, 48.56], [4.03, 6.69, 47.63], [2.53, 8.42, 46.86], [4.05, 6.68, 45.29], [2.54, 8.4, 44.41], [1.04, 10.13, 43.56], [2.57, 8.4, 41.96], [1.05, 10.11, 41.19], [4.22, 6.62, 40.38], [1.09, 10.08, 38.82], [3.29, 10.5, 38.0], [2.69, 8.32, 38.79], [8.33, 7.58, 48.56], [1.24, 4.07, 47.63], [9.96, 5.8, 46.86], [1.26, 4.06, 45.29], [9.98, 5.79, 44.41], [8.48, 7.51, 43.56], [9.98, 5.76, 41.94], [8.5, 7.51, 41.11], [1.37, 4.0, 40.26], [8.54, 7.42, 38.59], [0.53, 7.94, 37.75], [10.21, 5.66, 37.36], [4.61, 8.89, 48.56], [7.75, 5.38, 47.63], [6.25, 7.11, 46.86], [7.77, 5.37, 45.29], [6.26, 7.1, 44.41], [4.76, 8.82, 43.56], [6.3, 7.09, 41.97], [4.81, 8.82, 41.15], [7.93, 5.35, 40.18], [4.96, 8.81, 38.65], [7.08, 9.21, 37.61], [6.42, 7.04, 37.45], [9.26, 3.66, 48.56], [2.17, 0.15, 47.63], [0.67, 1.88, 46.86], [2.19, 0.14, 45.29], [0.68, 1.87, 44.41], [9.41, 3.59, 43.56], [0.65, 1.87, 41.96], [9.36, 3.58, 41.08], [2.33, 0.09, 40.35], [9.54, 3.64, 38.59], [1.53, 3.98, 37.85], [0.83, 1.85, 38.59], [5.54, 4.96, 48.56], [8.68, 1.46, 47.63], [7.18, 3.18, 46.86], [8.7, 1.45, 45.29], [7.19, 3.17, 44.41], [5.69, 4.9, 43.56], [7.2, 3.15, 41.99], [5.72, 4.9, 41.18], [8.89, 1.31, 40.29], [5.83, 4.99, 38.82], [7.92, 5.29, 37.74], [7.38, 2.98, 39.28], [1.82, 6.27, 48.56], [4.96, 2.77, 47.63], [3.46, 4.49, 46.86], [4.98, 2.76, 45.29], [3.47, 4.48, 44.41], [1.97, 6.2, 43.56], [3.48, 4.49, 41.97], [1.97, 6.21, 41.16], [5.1, 2.68, 40.46], [1.95, 6.16, 38.66], [4.23, 6.61, 38.01], [3.63, 4.42, 38.94], [10.19, 14.12, 48.56], [3.1, 10.61, 47.63], [1.6, 12.34, 46.86], [3.12, 10.6, 45.29], [1.61, 12.33, 44.41], [0.11, 14.05, 43.56], [1.65, 12.3, 41.97], [0.12, 14.01, 41.19], [3.27, 10.53, 40.37], [0.07, 14.0, 38.77], [2.31, 0.09, 37.94], [1.76, 12.27, 38.73], [6.47, 1.04, 48.56], [9.61, 11.92, 47.63], [8.1, 13.65, 46.86], [9.62, 11.91, 45.29], [8.12, 13.63, 44.41], [6.62, 0.97, 43.56], [8.12, 13.6, 41.96], [6.65, 0.94, 41.12], [9.76, 11.81, 40.28], [6.7, 0.75, 38.62], [8.89, 1.34, 37.92], [8.24, 13.55, 37.28], [2.75, 2.35, 48.56], [5.89, 13.23, 47.63], [4.39, 0.57, 46.86], [5.91, 13.22, 45.29], [4.4, 0.56, 44.41], [2.9, 2.28, 43.56], [4.42, 0.56, 41.97], [2.89, 2.28, 41.19], [6.06, 13.13, 40.12], [3.01, 2.18, 38.75], [5.2, 2.62, 38.1], [4.52, 0.48, 37.52], [7.4, 11.5, 48.56], [0.31, 8.0, 47.63], [9.03, 9.72, 46.86], [0.33, 7.99, 45.29], [9.05, 9.71, 44.41], [7.55, 11.43, 43.56], [9.04, 9.71, 41.95], [7.54, 11.42, 41.1], [0.47, 7.91, 40.23], [7.52, 11.44, 38.56], [9.81, 11.83, 37.87], [9.16, 9.62, 38.47], [3.68, 12.81, 48.56], [6.82, 9.3, 47.63], [5.32, 11.03, 46.86], [6.84, 9.29, 45.29], [5.33, 11.02, 44.41], [3.83, 12.74, 43.56], [5.35, 11.02, 41.97], [3.86, 12.74, 41.14], [7.02, 9.22, 40.1], [3.98, 12.72, 38.67], [5.99, 13.11, 37.47], [5.47, 10.86, 37.21]], "relaxed_positions_A": [[0.3, 5.99, 7.44], [9.06, 10.29, 8.55], [4.65, 3.67, 8.33], [7.86, 12.61, 8.27], [9.47, 0.11, 9.12], [7.32, 8.45, 8.66], [8.71, 2.45, 8.68], [4.73, 0.68, 9.04], [1.29, 10.12, 8.93], [1.19, 7.51, 9.19], [3.77, 7.21, 9.78], [2.02, 3.57, 9.91], [4.52, 11.44, 10.41], [6.68, 1.88, 10.25], [1.13, 13.74, 10.71], [6.94, 12.2, 10.81], [2.99, 1.35, 10.9], [8.12, 8.37, 11.12], [3.73, 4.99, 11.25], [10.02, 6.6, 11.38], [4.26, 9.13, 11.54], [6.25, 4.32, 11.08], [8.83, 10.8, 12.06], [7.22, 0.08, 12.19], [9.83, 0.29, 12.73], [9.84, 2.92, 12.78], [6.19, 7.91, 12.89], [2.18, 9.57, 13.17], [3.7, 1.23, 13.4], [1.04, 7.19, 13.64], [3.05, 5.44, 13.8], [7.16, 10.14, 14.02], [1.98, 3.02, 14.03], [0.32, 13.11, 14.64], [5.43, 11.93, 14.64], [8.88, 3.02, 15.25], [3.7, 10.14, 15.26], [7.81, 5.44, 15.49], [9.82, 7.19, 15.65], [7.16, 1.23, 15.88], [8.68, 9.57, 16.11], [4.67, 7.91, 16.39], [1.01, 2.89, 16.51], [1.06, 0.24, 16.59], [3.67, 0.0, 17.09], [2.02, 10.77, 17.24], [4.48, 4.23, 17.63], [6.59, 9.16, 17.73], [0.92, 6.57, 17.89], [6.93, 4.98, 17.97], [2.8, 8.41, 18.23], [7.96, 1.22, 18.32], [3.83, 12.18, 18.58], [9.83, 13.76, 18.66], [4.17, 1.97, 18.83], [6.27, 11.42, 18.92], [8.73, 3.58, 19.31], [7.08, 7.19, 19.46], [9.69, 7.43, 19.96], [9.75, 10.08, 20.04], [6.09, 0.72, 20.16], [2.08, 2.37, 20.44], [3.6, 8.42, 20.67], [0.93, 0.0, 20.9], [2.95, 12.63, 21.06], [7.05, 2.95, 21.29], [1.88, 10.21, 21.3], [0.21, 5.92, 21.91], [5.32, 4.74, 21.91], [8.77, 10.21, 22.52], [3.6, 2.95, 22.53], [7.7, 12.63, 22.75], [9.72, 0.0, 22.91], [7.05, 8.42, 23.15], [8.57, 2.37, 23.38], [4.56, 0.72, 23.66], [0.9, 10.08, 23.78], [0.96, 7.43, 23.86], [3.57, 7.19, 24.35], [1.92, 3.58, 24.51], [4.37, 11.42, 24.9], [6.48, 1.97, 24.99], [0.82, 13.76, 25.15], [6.82, 12.18, 25.24], [2.69, 1.22, 25.5], [7.85, 8.41, 25.58], [3.72, 4.98, 25.85], [9.72, 6.57, 25.93], [4.06, 9.16, 26.09], [6.17, 4.23, 26.18], [8.62, 10.77, 26.58], [6.98, 0.0, 26.73], [9.59, 0.24, 27.22], [9.64, 2.89, 27.3], [5.98, 7.91, 27.42], [1.97, 9.57, 27.7], [3.49, 1.23, 27.93], [0.83, 7.19, 28.17], [2.84, 5.44, 28.33], [6.94, 10.14, 28.55], [1.77, 3.02, 28.56], [0.11, 13.11, 29.17], [5.22, 11.93, 29.17], [8.66, 3.02, 29.79], [3.49, 10.14, 29.8], [7.59, 5.44, 30.02], [9.61, 7.19, 30.18], [6.95, 1.23, 30.41], [8.47, 9.57, 30.65], [4.4, 7.89, 30.93], [0.8, 2.91, 31.05], [0.87, 0.26, 31.09], [3.5, 0.08, 31.56], [1.79, 10.74, 31.79], [4.3, 4.07, 32.04], [6.39, 9.12, 32.2], [0.51, 6.65, 32.58], [6.69, 4.98, 32.49], [2.48, 8.34, 32.72], [7.8, 1.18, 32.82], [3.71, 12.19, 32.85], [9.61, 13.68, 33.09], [3.95, 1.93, 33.47], [6.02, 11.31, 33.53], [8.59, 3.6, 33.75], [6.72, 7.21, 33.96], [9.26, 7.28, 34.99], [8.97, 10.19, 35.12], [5.98, 0.65, 34.71], [1.97, 2.1, 35.24], [2.96, 8.25, 35.38], [0.35, 14.27, 35.49], [2.64, 12.51, 35.3], [7.16, 2.87, 35.84], [1.25, 10.28, 35.89], [4.93, 4.56, 35.81], [0.89, 10.19, 48.49], [4.03, 6.69, 47.55], [2.53, 8.41, 46.79], [4.05, 6.68, 45.21], [2.54, 8.4, 44.34], [1.04, 10.12, 43.48], [2.6, 8.37, 41.91], [1.08, 10.09, 41.2], [4.22, 6.64, 40.37], [1.13, 10.13, 38.87], [3.3, 10.55, 38.0], [2.71, 8.35, 38.54], [8.33, 7.58, 48.49], [1.24, 4.07, 47.55], [9.96, 5.8, 46.79], [1.26, 4.06, 45.21], [9.98, 5.79, 44.34], [8.48, 7.51, 43.48], [10.01, 5.76, 41.92], [8.51, 7.47, 41.11], [1.39, 3.96, 40.25], [8.56, 7.41, 38.64], [0.54, 7.92, 37.83], [10.22, 5.64, 37.37], [4.61, 8.88, 48.49], [7.75, 5.38, 47.55], [6.25, 7.11, 46.79], [7.77, 5.37, 45.21], [6.26, 7.09, 44.34], [4.76, 8.82, 43.48], [6.31, 7.11, 41.94], [4.85, 8.83, 41.14], [7.96, 5.34, 40.23], [4.94, 8.83, 38.7], [7.06, 9.25, 37.85], [6.46, 7.08, 37.34], [9.26, 3.65, 48.49], [2.17, 0.15, 47.55], [0.67, 1.87, 46.79], [2.19, 0.14, 45.21], [0.68, 1.86, 44.34], [9.41, 3.59, 43.48], [0.69, 1.85, 41.92], [9.4, 3.6, 41.11], [2.33, 0.07, 40.31], [9.58, 3.61, 38.61], [1.53, 3.99, 37.88], [0.87, 1.82, 38.06], [5.54, 4.96, 48.49], [8.68, 1.46, 47.55], [7.17, 3.18, 46.79], [8.69, 1.45, 45.21], [7.19, 3.17, 44.34], [5.69, 4.89, 43.48], [7.22, 3.16, 41.96], [5.74, 4.94, 41.19], [8.91, 1.35, 40.35], [5.82, 4.97, 38.84], [7.92, 5.33, 37.87], [7.4, 3.06, 39.23], [1.82, 6.27, 48.49], [4.96, 2.76, 47.55], [3.46, 4.49, 46.79], [4.98, 2.75, 45.21], [3.47, 4.48, 44.34], [1.97, 6.2, 43.48], [3.51, 4.47, 41.94], [1.98, 6.17, 41.15], [5.12, 2.71, 40.49], [1.98, 6.2, 38.62], [4.31, 6.63, 38.06], [3.58, 4.46, 39.0], [10.19, 14.11, 48.49], [3.1, 10.61, 47.55], [1.6, 12.34, 46.79], [3.12, 10.6, 45.21], [1.61, 12.32, 44.34], [0.11, 14.05, 43.48], [1.66, 12.29, 41.92], [0.11, 14.03, 41.19], [3.29, 10.54, 40.34], [0.13, 14.0, 38.82], [2.37, 0.11, 37.93], [1.78, 12.3, 38.31], [6.47, 1.04, 48.49], [9.61, 11.92, 47.55], [8.1, 13.64, 46.79], [9.62, 11.91, 45.21], [8.12, 13.63, 44.34], [6.62, 0.97, 43.48], [8.13, 13.62, 41.96], [6.66, 0.93, 41.16], [9.79, 11.81, 40.3], [6.67, 0.85, 38.72], [8.9, 1.29, 38.05], [8.26, 13.55, 37.33], [2.75, 2.35, 48.49], [5.89, 13.22, 47.55], [4.39, 0.57, 46.79], [5.91, 13.21, 45.21], [4.4, 0.56, 44.34], [2.9, 2.28, 43.48], [4.44, 0.56, 41.95], [2.91, 2.25, 41.19], [6.07, 13.16, 40.23], [3.0, 2.19, 38.77], [5.22, 2.62, 38.21], [4.57, 0.53, 37.46], [7.4, 11.5, 48.49], [0.31, 7.99, 47.55], [9.03, 9.72, 46.79], [0.33, 7.98, 45.21], [9.05, 9.71, 44.34], [7.55, 11.43, 43.48], [9.06, 9.69, 41.91], [7.55, 11.46, 41.13], [0.5, 7.9, 40.24], [7.56, 11.46, 38.68], [9.81, 11.84, 37.95], [9.2, 9.63, 38.54], [3.68, 12.81, 48.49], [6.82, 9.3, 47.55], [5.32, 11.03, 46.79], [6.84, 9.29, 45.21], [5.33, 11.02, 44.34], [3.83, 12.74, 43.48], [5.37, 11.01, 41.94], [3.9, 12.76, 41.15], [7.04, 9.24, 40.21], [3.93, 12.73, 38.74], [6.06, 13.14, 37.86], [5.51, 10.93, 37.23]], "largest_force_eV_per_A": 0.034}, "notes_on_the_results": {"warnings": ["The slab of Ga₇Te₁₀ carries a field, by which its levels are put 0.58 eV lower at the interface than in its middle. The values are less sure for that.", "Alone, the slab of Ga₇Te₁₀ has states deep in its gap, as a face that isn't fully reconstructed does. Its bare levels, the dipole and the work may therefore be far from a real surface's, and so may the line-up where the crystals hardly bond.", "The joined cell has rearranged, moving an atom of H in PrH₂ by 2.1 Å, and another search could end elsewhere."]}, "run_times": ["structure search with the learned potential PET-MAD and D3 (268 atoms): 770 s on 16 vCPUs (AMD EPYC).", "r²SCAN+rVV10 potentials and edges of a bulk crystal in our DFT code (34 atoms): 32 s on 16 vCPUs (Intel Xeon).", "HSE06 band edges of a bulk crystal in our DFT code (34 atoms): 57 s on 60 vCPUs (AMD EPYC).", "r²SCAN+rVV10 relaxation of a slab in our DFT code, 3 runs (132 to 268 atoms): 128 to 1,828 s each on 16 vCPUs (AMD EPYC, Intel Xeon).", "r²SCAN+rVV10 single point of a slab in our DFT code (268 atoms): 659 s on 60 vCPUs (Intel Xeon).", "r²SCAN+rVV10 single point of a slab in our DFT code, 2 runs (132 to 136 atoms): 39 to 540 s each on 16 vCPUs (AMD EPYC, Intel Xeon)."]}